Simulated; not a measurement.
{"reaction": "Si(CH3)4 + N2H4 → Si(CH3)3(NHNH2) + CH4", "what": "Protolysis in the gas: the NH2NH of N2H4 takes the place of CH3 on Si, and that leaves with its H.", "about": "One reaction of two uncharged molecules in the gas. The first is a precursor for atomic layer or chemical vapour deposition, a fragment of one or the product of its earlier exchanges, and the other a co-reactant, etchant, by-product or radical that it may meet. Such reactions run where doses overlap, and are only analogues of those on a surface. The reaction was listed by rule, so the same pair may react faster in another way, and its molecules may never have been made. Each is taken as a monomer, though some, such as BH3 and many of Al's, dimerise. Formulas show which atoms are joined, and no multiple bonds.", "method": {"program": "PySCF 2.15.1, in Gaussian basis sets with density fitting. Elements beyond Kr have scalar-relativistic core potentials, and lighter ones no relativity.", "search": "The learned potential OrbMol-v2 searched each molecule's shapes, conformers and spins. It sought the path from random guesses with the bonds half made, and by drawing the free molecules together, and followed each saddle down on both sides. Isomers of one complex are taken to interconvert freely.", "structures": "The lowest few forms of each molecule and the lowest path's saddles were relaxed in ωB97X-D3(BJ), in def2-TZVP with def2-SVP on C and H. So were that path's intermediates, and the reactants' complex and the deepest one where the potential binds them by over 34 kJ/mol, in one whole spin. That functional also gave the harmonic vibrations (by finite differences), the dipoles, the Mayer bond orders and the Hirshfeld charges, whose free atoms are spherical, spin-restricted Hartree–Fock ones.", "energies": "Single points on those structures in def2-TZVPD, with no counterpoise correction. ωB97M-V is the main method, and each molecule has the spin that is lowest in it. Open shells are unrestricted, and so is a singlet saddle, pair's complex or molecule with a partly filled d shell, where ωB97X-D3(BJ) finds that lower. Those states were tested for stability only in that functional, from which the others start. The d⁰ molecules of Cr, Ru and Os were tested too, unless a doubt says otherwise, but are taken as open shells only where all four functionals prefer that by 8 kJ/mol or more, since exact exchange favours it. Other singlet molecules are restricted and untested. r²SCAN has no exact exchange, and usually puts barriers too low. Spin–orbit coupling is left out, but for the levels of free O, OH and halogen atoms, which are from separate first-order PBE0 runs in our DFT code.", "CCSD(T)": "On restricted Hartree–Fock orbitals with a frozen core, in def2-TZVPP, plus MP2's change on going to def2-QZVPP. It isn't extrapolated to a complete basis. Transition metals' outer s and p shells, and the d shells of Ga to Br and In to I, are correlated in these valence bases with no counterpoise correction, which overbinds their saddles and complexes (by up to 26 kJ/mol, or 39%, in a few tests in MP2).", "thermal_terms": "Ideal gases at 1 bar, of rigid rotors with unscaled harmonic vibrations, each in one conformer. The entropy of modes under about 100 cm⁻¹ is damped by Grimme's formula. All the methods share these terms.", "rates": "Transition-state theory from the free reactants over each saddle, with Eckart's tunnelling. That is in series with their meeting, as hard spheres 5 Å across, and with the products' parting, by detailed balance with such a meeting (or for a single product, with its falling apart at kT/h). They're forward rates, in the limit of high pressure, with any complex in a steady state. An error of 10 kJ/mol changes one eightfold at 300 °C. The shared entropies' error can be tenfold too, and isn't in the spread."}, "known_errors": ["Against measurements on small molecules, ωB97M-V missed three of our five marks. Its reaction enthalpies are off by 7 kJ/mol on average (8%) in 27 cases with no transition metal, which passed, and by 20 (24%) in 14 with one, which missed. Its 16 rates of abstraction are off threefold on average, which passed. Its 12 other rates are off twentyfold, and their changes between like cases by 106%, which missed. The worst are its only two of transition metals: Ti(NMe2)4 with NH3 is ten million times too slow, for no known reason, and Fe(CO)4 with H2, which changes spin, 20,000 times too fast. Its 20 activation energies are off by 7 kJ/mol (42%), which missed. In that order CCSD(T), which lacks that Ti case, is off by 6%, 16%, elevenfold, eightfold and 21%. Four more cases have no calculated rate. Nearly all the rates are of silanes and germanes, and none is of Mo, W, Ru, Rh or Ir, nor of an exchange between centres, a silylation, an addition to an oxo or a transfer of O.", "In 47 random cases with a rate, most of them small, a separate search from other random starts gave one over ten times higher in 1 (2%), by 300,000 times, and over ten times lower in 2.", "DFT refines only the potential's lowest saddle for a stage, unless that fails. "], "molecules": {"Si(CH3)4": {"spin": "singlet", "reacting_bonds": ["Si–C 1.88 Å, order 1.12"], "charges_e": ["Si +0.39"], "dipole_D": 0.0, "symmetry_number": 12}, "N2H4": {"spin": "singlet", "reacting_bonds": ["H–N 1.02 Å, order 0.99"], "dipole_D": 2.04, "symmetry_number": 2}, "Si(CH3)3(NHNH2)": {"spin": "singlet", "reacting_bonds": ["Si–N 1.74 Å, order 1.08; summed over that group's 2 donor atoms, 1.11"], "charges_e": ["Si +0.41"], "dipole_D": 1.66, "symmetry_number": 1}, "CH4": {"spin": "singlet", "reacting_bonds": ["H–C 1.10 Å, order 1.00"], "dipole_D": 0.0, "symmetry_number": 12}}, "reaction_enthalpy_at_298_K_kJ_mol": {"ωB97M-V": -61.1, "PW6B95-D3(BJ)": -61.4, "PBE0-D3(BJ)": -56.6, "r²SCAN-D4": -62.1, "CCSD(T)": -61.1, "range": "5.5 kJ/mol, 9% of their mean size", "signs": "agree"}, "of_which_zero_point_kJ_mol": -5.1, "reaction_entropy_at_298_K_J_mol_K": 4.4, "ωB97M-V_reaction_free_energy_at_1_bar_kJ_mol": {"100 °C": -62.5, "200 °C": -62.6, "300 °C": -62.7, "400 °C": -62.7}, "paths": [{"whole_spin": "singlet", "tries": 160, "path": "The lowest found. A lower one may exist.", "stages": [{"saddle_between": "the reactants' complex and the products' complex, by descents on the potential, whose saddle is like this one", "imaginary_mode_cm-1": "760i", "enthalpy_over_the_free_reactants_at_298_K_kJ_mol": {"ωB97M-V": 206.7, "PW6B95-D3(BJ)": 208.4, "PBE0-D3(BJ)": 199.9, "r²SCAN-D4": 196.2, "CCSD(T)": 210.5, "range": "14.3 kJ/mol, 7% of their mean size", "signs": "agree"}, "of_which_zero_point_kJ_mol": -3.8, "entropy_at_298_K_J_mol_K": -148.0, "parting": ["Si–C 2.49 Å, order 0.52", "H–N 1.11 Å, order 0.66"], "forming": ["Si–N 1.90 Å, order 0.69; summed over that group's 2 donor atoms, 0.75", "H–C 1.67 Å, order 0.32"], "charge_on_the_first_reactants_atoms_e": -0.23, "structure_Å": "C 0.00 0.00 0.00; H -0.43 -1.00 -0.20; H 0.84 0.09 -0.71; H -0.76 0.73 -0.33; Si 1.47 0.77 1.85; C 1.37 2.42 0.96; H 0.41 2.91 1.19; H 2.18 3.09 1.29; H 1.42 2.31 -0.13; C 2.63 -0.60 1.32; H 2.87 -0.52 0.25; H 2.15 -1.58 1.47; H 3.57 -0.58 1.90; C 2.22 1.33 3.52; H 3.22 1.77 3.35; H 1.62 2.11 4.03; H 2.35 0.49 4.23; N -1.10 1.01 3.04; H -1.54 1.31 2.17; H -0.63 1.82 3.42; N -0.09 0.06 2.65; H 0.02 -0.63 3.39; H -0.29 -0.29 1.62"}]}], "rates": {"°C": [100, 200, 300, 400], "log10_rate_constant_cm3_per_molecule_and_s": {"ωB97M-V": [-43.0, -36.8, -32.7, -29.8], "PW6B95-D3(BJ)": [-43.2, -37.0, -32.9, -30.0], "PBE0-D3(BJ)": [-42.0, -36.0, -32.1, -29.3], "r²SCAN-D4": [-41.5, -35.6, -31.8, -29.0], "CCSD(T)": [-43.5, -37.2, -33.1, -30.1], "range": [2.0, 1.6, 1.3, 1.1]}, "ωB97M-V_log10_chance_per_collision": [-33.6, -27.5, -23.5, -20.6], "ωB97M-V_limited_at_300_°C_by": "a saddle", "ωB97M-V_tunnelling_factor_at_the_highest_saddle": [1.5, 1.3, 1.2, 1.1]}, "run_times": ["search over shapes, conformers and spins, with the learned potential OrbMol-v2, 4 runs (5 to 18 atoms): 9 to 48 s each on 4 vCPUs (AMD EPYC, Intel Xeon).", "ωB97X-D3(BJ) relaxations and vibrations, and single points in four functionals, in PySCF, 2 runs (17 to 18 atoms): 282 to 446 s each on 8 vCPUs (AMD EPYC).", "ωB97X-D3(BJ) relaxations and vibrations, and single points in four functionals, in PySCF, 2 runs (5 to 6 atoms): 15 to 35 s each on 4 vCPUs (AMD EPYC).", "search for a reaction's path, with the learned potential OrbMol-v2, 2 runs (23 atoms): 538 to 1,131 s each on 16 vCPUs (AMD EPYC, Intel Xeon).", "ωB97X-D3(BJ) saddle search and vibrations, and single points in four functionals, in PySCF (23 atoms): 1,266 s on 8 vCPUs (AMD EPYC).", "CCSD(T) in a triple-zeta basis, and MP2 in that and a quadruple-zeta one, in PySCF (23 atoms): 4,680 s on 32 vCPUs (AMD EPYC).", "CCSD(T) in a triple-zeta basis, and MP2 in that and a quadruple-zeta one, in PySCF, 2 runs (17 to 18 atoms): 1,065 to 1,135 s each on 16 vCPUs (AMD EPYC).", "CCSD(T) in a triple-zeta basis, and MP2 in that and a quadruple-zeta one, in PySCF, 2 runs (5 to 6 atoms): 7 to 22 s each on 4 vCPUs (AMD EPYC)."]}